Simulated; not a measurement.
{"title": "Diffusion of S through Ni₃Si, as an interstitial", "series": ["Light impurities in Ni₃Si, between the sites", "S in silicides, between the sites"], "method": "Plane-wave PAW DFT in VASP 6.6.1, in a neutral periodic cell of the ideal crystal, of fixed size, with no spin–orbit coupling. The supercells have no spin, though PBEsol tested the guest's main structures for a moment. The learned potentials PET-MAD-S 1.6 and PET-OMat-S 1.0 proposed structures and shaped the optimiser's steps, and give none of the values. r²SCAN relaxed them with quicker settings: a coarse 2×2×2 k-mesh, a smearing of 0.2 eV, a cutoff of 400 eV, and softer PAW datasets, some with fewer semicore shells. Those also gave the guest's force constants, by central differences with the host held still. Its final energies are single points at 500 eV, with the recommended or harder datasets, on a 6×6×6 mesh in the coarse mesh's density (Harris's energy), extrapolated from a smearing of 0.1 eV to none. For those each structure was given any symmetry that it had within 0.1 Å, and stretched to those datasets' lattice, which was relaxed at 800 eV. r²SCAN+rVV10, PBEsol and RPBE gave single points at those structures on the coarse mesh, stretched to each one's own lattice (for r²SCAN+rVV10 only to first order, by the pressure), and take r²SCAN's correction for the mesh and its force constants. Each relaxed its own gases and elements.", "search": "Between them the potentials found 10 forms and tried 110 paths. r²SCAN's runs on those that could matter numbered 24 for single points, 3 for relaxations and 4 for searches for saddles. Each new saddle that converged was followed down to its ends. Twenty random cases were searched again, harder and from another seed but with the same potentials. They gave no path that was over 0.02 eV (1%) lower. The guest may push out a host atom that stays near, but the crystal has no other defect. In a real film, grain boundaries are often much faster than the lattice.", "definitions": "A migration barrier is the highest saddle of the lowest path found on which the guest can travel without end in those directions, over its lowest form. Directions are on the conventional cell's three axes. The diffusivity is a lone interstitial's, from harmonic transition-state theory for each hop found, summed over the crystal's network of them. It counts only the guest's own vibrations, and leaves out the host's, tunnelling, recrossing, expansion, melting and changes of phase. The theory fails where a barrier is under a few kT, and an error of 0.1 eV is 0.75 decades at 400 °C. The activation energy and D₀ are those of the tangent to ln D against 1/kT. The permeability is the interstitials' steady flux times a film's thickness, with 1 bar of each named gas on one side and no guest on the other. It assumes a dilute solution, surfaces in equilibrium with the gases, and that no compound of the guest forms, so under a reactive gas it's only a coefficient, to be scaled down to the guest's real activity. A relaxation volume is the defect's swelling of the crystal at a fixed shape: the rise in the cell's pressure times its volume, over the bulk modulus for an even scaling of the perfect crystal. A free crystal's can differ much where the crystal is anisotropic or its atoms shift under pressure, and a small one even in sign. The strain energy is roughly what the even swelling would release, and hasn't been taken off.", "known_errors": "We found no sound measurement for this sort of guest and host, so these values are unchecked. In tests, a still finer mesh moved barriers by up to 0.04 eV (3%) in eight cases, harder datasets at 600 eV by up to 0.01 eV (1%) in six, and a self-consistent density by as much in five. The fine mesh's own correction can be 0.2 eV (about 10%), so the path that the coarse one chose may not be quite the lowest. The cell's size wasn't tested. Relaxation volumes come from the coarse mesh, and were up to 12% off for five interstitials, and probably about 20% for copper's vacancy, though one doubtful test gave 50%. A hop that seemed to lie well under the highest had only one single point, which can miss its top.", "doubts": ["Some of these results are doubtful; see the notes after them."], "host": {"name": "Ni₃Si", "structure": "Cu₃Au type", "space_group": "Pm-3m (221)", "r²SCAN lattice constants, Å": [3.466, 3.466, 3.466], "r²SCAN bulk modulus, under a uniform stretch with no relaxation, GPa": 239, "supercell": "108 sites, about 10 Å or more from their images", "formation energy, eV per atom": {"r²SCAN": -0.44, "r²SCAN+rVV10": -0.46, "PBEsol": -0.53, "RPBE": -0.43}, "r²SCAN mean Bader charges, e": {"Ni": -0.16, "Si": 0.47}}, "traps": "In r²SCAN, the Ni vacancy binds this guest by 3.58 eV. That vacancy isn't a plain one: with the guest a host atom takes another element's site. In r²SCAN, the Si vacancy binds this guest by 5.46 eV. With vacancies in equilibrium, r²SCAN has at most about 10^-16 of the guests as interstitials at 400 °C. So a measured diffusivity would be that much lower, unless the guest moves faster with vacancies, which wasn't calculated. Such traps lower the effective diffusivity, but not the steady permeation by interstitials.", "values": {"migration barrier in all three dimensions, eV": {"static": {"r²SCAN": 0.49, "r²SCAN+rVV10": 0.51, "PBEsol": 0.48, "RPBE": 0.42}, "with zero-point energies": {"r²SCAN": 0.48, "r²SCAN+rVV10": 0.5, "PBEsol": 0.46, "RPBE": 0.41}}, "agreement": "r²SCAN, r²SCAN+rVV10, PBEsol and RPBE put the lowest static barrier from 0.42 to 0.51 eV, a spread of 18% of r²SCAN's value.", "diffusivity": {"log₁₀ D, with D in m²/s": {"100 °C": {"r²SCAN": -13.2, "r²SCAN+rVV10": -13.5, "PBEsol": -13.0, "RPBE": -12.3}, "400 °C": {"r²SCAN": -10.3, "r²SCAN+rVV10": -10.5, "PBEsol": -10.2, "RPBE": -9.9}, "800 °C": {"r²SCAN": -9.1, "r²SCAN+rVV10": -9.2, "PBEsol": -9.0, "RPBE": -8.8}}, "activation energy at 400 °C, eV": {"r²SCAN": 0.45, "r²SCAN+rVV10": 0.47, "PBEsol": 0.44, "RPBE": 0.38}, "log₁₀ D₀ at 400 °C, with D₀ in m²/s": {"r²SCAN": -6.9, "r²SCAN+rVV10": -6.9, "PBEsol": -6.9, "RPBE": -7.0}}, "log₁₀ of the permeability, in atoms m⁻¹ s⁻¹": {"under S₂": {"100 °C": {"r²SCAN": -38.0, "r²SCAN+rVV10": -37.2, "PBEsol": -31.2, "RPBE": -32.8}, "400 °C": {"r²SCAN": -13.2, "r²SCAN+rVV10": -12.8, "PBEsol": -9.4, "RPBE": -10.4}, "800 °C": {"r²SCAN": -1.7, "r²SCAN+rVV10": -1.5, "PBEsol": 0.6, "RPBE": 0.0}}, "under H₂S and H₂": {"100 °C": {"r²SCAN": -45.9, "r²SCAN+rVV10": -45.1, "PBEsol": -41.1, "RPBE": -40.1}, "400 °C": {"r²SCAN": -16.6, "r²SCAN+rVV10": -16.1, "PBEsol": -13.9, "RPBE": -13.4}, "800 °C": {"r²SCAN": -2.9, "r²SCAN+rVV10": -2.6, "PBEsol": -1.2, "RPBE": -1.0}}}}, "the lowest form, in r²SCAN": {"form": "The guest lies 1.32 Å from the nearest site, which is one of Ni.", "guest's nearest atoms' distances, Å": {"Ni": [1.99, 1.99, 2.22, 2.22, 2.32, 2.32], "Si": [2.29, 2.29]}, "guest's Bader charge, e": -1.02, "guest's Bader volume, Å³": 12.7, "quanta of the guest's vibrations, meV": [30, 42, 61], "relaxation volume, Å³": 21.1, "strain energy of the fixed cell, eV": 0.3, "atoms around the guest (x y z from it, Å)": "Ni 0.00 1.88 -0.67; Ni 0.00 -0.67 1.88; Ni 0.00 -2.17 -0.46; Ni 0.00 -0.46 -2.17; Si -2.11 -0.62 -0.62; Si 2.11 -0.62 -0.62; Ni -1.66 1.15 1.15; Ni 1.66 1.15 1.15; Ni -1.76 -2.30 1.24; Ni 1.76 -2.30 1.24; Ni -1.76 1.24 -2.30; Ni 1.76 1.24 -2.30; Ni 0.00 3.04 1.36; Ni 0.00 1.36 3.04"}, "the highest saddle for travel in all three dimensions, in r²SCAN": {"on a hop in which": "the guest moves 1.3 Å", "form": "The guest lies 0.83 Å from the nearest site, which is one of Ni. Sites with no atom of their own within 0.7 Å: Ni (0.8 Å from the guest), Ni (3.3 Å from the guest). An atom of Ni (2.0 Å from the guest) lies off the sites, or shares one. An atom of Ni (3.9 Å from the guest) lies off the sites, or shares one.", "guest's nearest atoms' distances, Å": {"Ni": [1.96, 2.01, 2.1, 2.1, 2.34, 2.46]}, "guest's Bader charge, e": -0.63, "guest's Bader volume, Å³": 12.1, "quanta of the guest's vibrations across the path, meV": [41, 69], "relaxation volume, Å³": 23.4, "strain energy of the fixed cell, eV": 0.36, "atoms around the guest (x y z from it, Å)": "Ni -1.30 -1.47 0.00; Ni 1.33 1.50 0.00; Ni 1.07 -0.33 -1.78; Ni 1.07 -0.33 1.78; Ni 1.02 -2.11 0.00; Ni -2.15 1.20 0.00; Si -0.78 1.48 -1.93; Si -0.78 1.48 1.93; Ni 2.81 -0.47 0.00; Si -0.75 -2.24 -1.99; Si -0.75 -2.24 1.99; Ni -0.67 3.07 0.00; Ni -2.57 -0.43 -1.78; Ni -2.57 -0.43 1.78"}, "path": {"about": "These hops can be repeated without end, with any steps between forms that differ by under 0.35 Å, which are taken to have no barrier and aren't listed. Energies here are r²SCAN's with the quicker settings, which can be 0.1 eV or more off, over form A, which is the lowest. A form with no energy wasn't fully relaxed in DFT, and its shape may be a learned potential's.", "forms": {"A": {"energy, eV": 0.0, "form": "The guest lies 1.32 Å from the nearest site, which is one of Ni.", "guest's nearest atoms' distances, Å": {"Ni": [1.99, 1.99, 2.22, 2.22, 2.32, 2.32], "Si": [2.29, 2.29]}}, "B": {"energy, eV": 0.27, "form": "The guest lies 1.35 Å from the nearest site, which is one of Ni. Site with no atom of its own within 0.7 Å: Ni (1.3 Å from the guest). An atom of Ni (1.9 Å from the guest) lies off the sites, or shares one.", "guest's nearest atoms' distances, Å": {"Ni": [1.94, 1.96, 2.02, 2.02, 2.08, 2.23]}}, "C": {"energy, eV": 0.18, "form": "The guest lies 1.5 Å from the nearest site, which is one of Ni.", "guest's nearest atoms' distances, Å": {"Ni": [1.95, 1.95, 1.95, 2.12, 2.12, 2.12]}}}, "hops": [{"from": "A", "to": "B", "in which": "the guest moves 1.3 Å", "top, eV": 0.51}, {"from": "B", "to": "C", "top, eV": null, "note": "No saddle was shown to join these forms. The path is a learned potential's or a straight one, which DFT checked only by single points."}, {"from": "C", "to": "B", "top, eV": null, "note": "No saddle was shown to join these forms. The path is a learned potential's or a straight one, which DFT checked only by single points."}, {"from": "B", "to": "A", "in which": "the guest moves 1.3 Å", "top, eV": 0.51}, {"from": "A", "to": "A", "top, eV": null, "note": "No saddle was shown to join these forms. The path is a learned potential's or a straight one, which DFT checked only by single points."}]}, "notes_on_the_results": {"doubts": ["The fixed cell holds 0.30 eV of strain with the lowest interstitial, and in a larger one its energy would probably be lower by half of that or more.", "The fixed cell holds 0.36 eV of strain with the highest saddle, and in a larger one its energy would probably be lower by half of that or more.", "The barrier rests on a hop that DFT checked only by single points, as no descent from a saddle confirmed it. Without that hop the quicker settings give 0.59 eV, in place of 0.51."]}, "run_times": ["a perfect crystal, relaxed in r²SCAN in VASP, 4 runs (1 to 4 atoms): 64 to 166 s each on 32 vCPUs (AMD EPYC, Intel Xeon).", "a perfect crystal, relaxed in PBEsol in VASP, 3 runs (1 to 4 atoms): 35 to 103 s each on 32 vCPUs (AMD EPYC, Intel Xeon).", "a perfect crystal, relaxed in RPBE in VASP, 3 runs (1 to 4 atoms): 33 to 78 s each on 32 vCPUs (AMD EPYC, Intel Xeon).", "a perfect crystal, relaxed in r²SCAN+rVV10 in VASP, 3 runs (1 to 4 atoms): 77 to 178 s each on 32 vCPUs (AMD EPYC, Intel Xeon).", "a reference gas, relaxed in r²SCAN in VASP, with its vibrations, 3 runs (2 to 3 atoms): 197 to 384 s each on 16 vCPUs (AMD EPYC).", "a reference gas, relaxed in PBEsol in VASP, with its vibrations, 3 runs (2 to 3 atoms): 159 to 232 s each on 16 vCPUs (AMD EPYC).", "a reference gas, relaxed in RPBE in VASP, with its vibrations, 3 runs (2 to 3 atoms): 90 to 222 s each on 16 vCPUs (AMD EPYC, Intel Xeon).", "a reference gas, relaxed in r²SCAN+rVV10 in VASP, with its vibrations, 3 runs (2 to 3 atoms): 550 to 1,131 s each on 16 vCPUs (AMD EPYC, Intel Xeon).", "single points in r²SCAN and r²SCAN+rVV10 in VASP, with Bader charges by critic2, and r²SCAN's levels on the fine mesh, 5 runs (108 to 109 atoms): 1,891 to 5,787 s each on 32 vCPUs (AMD EPYC, Intel Xeon).", "a PBEsol single point in VASP, on the coarse mesh, 5 runs (108 to 109 atoms): 610 to 871 s each on 16 vCPUs (AMD EPYC, Intel Xeon).", "a RPBE single point in VASP, on the coarse mesh, 5 runs (108 to 109 atoms): 456 to 1,217 s each on 16 vCPUs (AMD EPYC, Intel Xeon).", "a search for forms and paths with the learned potential PET-MAD-S 1.6, which only proposes structures (109 atoms): 1,223 s on 8 vCPUs (AMD EPYC).", "a search for forms and paths with the learned potential PET-OMat-S 1.0, which only proposes structures (109 atoms): 737 s on 8 vCPUs (AMD EPYC).", "the choice of the next runs, with any further paths from the learned potential PET-MAD-S 1.6, 9 runs: 2 to 726 s each on 4 vCPUs (AMD EPYC, Intel Xeon).", "a r²SCAN single point in VASP, to screen a proposed structure, 24 runs (109 atoms): 577 to 1,467 s each on 16 vCPUs (AMD EPYC, Intel Xeon).", "a r²SCAN relaxation in VASP, with the guest's force constants, 3 runs (109 atoms): 2,042 to 2,404 s each on 32 vCPUs (AMD EPYC).", "a r²SCAN search for a saddle in VASP, with the guest's force constants and a descent to its ends, 3 runs (109 atoms): 3,796 to 6,121 s each on 32 vCPUs (AMD EPYC, Intel Xeon).", "a r²SCAN search for a saddle in VASP, from an elastic band, with the guest's force constants and a descent to its ends (109 atoms): 14,446 s on 32 vCPUs (Intel Xeon).", "PBEsol single points in VASP, with and without spin, 2 runs (109 atoms): 1,354 to 2,169 s each on 16 vCPUs (AMD EPYC, Intel Xeon)."]}